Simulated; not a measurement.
{"material": "I-43d Sc₄C₃(110) on Cc Cu₂GeS₃(010)", "family": "junctions of semiconductors and insulators", "design": {"substrate": "Cu2GeS3", "film": "Sc4C3", "fit": 1}, "method": "One abrupt interface between two stoichiometric slabs in vacuum, at 0 K, with the film strained to the substrate. Indices are on the axes of each space group's standard setting. Each crystal was relaxed beforehand in r²SCAN+rVV10 in VASP. The learned potential PET-MAD ranked its faces and endings, and with D3 chose the arrangement, and but for magnetic metals and some other magnets set the film's thinning and inner displacements and each slab's far face, which DFT holds as they are. r²SCAN+rVV10 in our DFT code (PAW, 480 eV, dipole correction) relaxed up to 6 Å on each side of the interface, and the same atoms of each slab alone, for up to three pairs of endings. The values are those of the pair with the highest work of separation less the cost of its two cuts, which is the potential's less what the bare slabs gain in DFT. That pair's bare film is then compared, by its shape, with a table, made once beforehand, of the substrates that this library's calculations relaxed for the same cut of its face. Here the most like of them lies clearly above the lowest in a cell that tiles this one, of those with no more paired anions. So the film is also started from that lowest slab, strained to fit, and relaxed and run in the same way as the search's. It ends 0.41 J/m² lower, so the work of separation, the film's bare levels and the dipole are that film's. The field that carries the film's band edges to the interface in the joined cell is still fitted with the search's own film. Band edges are those of the unstrained bulk crystals in HSE06, plus any spin–orbit shift, lined up by the atoms' potentials in each slab's middle, and followed to the interface along any field there. The spin–orbit shifts of Cu₂GeS₃ are from r²SCAN in VASP.", "check_against_measurements": {"summary": "The valence offsets were compared with published measurements on 103 pairs, whatever face was measured, and the conduction offsets on 40, many of them derived from measured gaps. They were 0.91 and 0.93 eV off (root mean square). Half of the valence offsets were within 0.38 eV, but 19 missed by over 1 eV, and the worst by 3.9 eV. Sorted afterwards, those with a face that is said to be made neutral by a partly filled plane, or with a warning of a field, did no better than predicting no change, and those with a gap of over 6 eV were about 1.2 eV off. The work and the dipole are unchecked. About a fifth of the library was added after this comparison: most of its magnets, ordered alloys and semimetals, every crystal of over 24 atoms, and those with Pr, Nd or a noble gas.", "properties": {"valence offset": {"bar": "missed, with a mean error in a change of 0.92 eV, against a bar of 0.35 and 1.76 for predicting no change", "least_change_taken_as_resolved": "0.95 eV"}, "conduction offset": {"bar": "missed, with a mean error in a change of 0.70 eV, against a bar of 0.35 and 1.42 for predicting no change", "least_change_taken_as_resolved": "0.95 eV"}}}, "known_limit": "Our DFT code often warns that a k-mesh, which is shifted off Γ, lacks the crystal's symmetry. For 107 bulk crystals with that warning, the HSE06 gaps were within 0.1 eV of VASP's. Its effect on the slabs is untested.", "warnings": ["Nothing tests how far the two crystals would react in time, or whether this interface could be grown. Other faces, endings or oxygen contents can give very different values."], "caution": "Some of these results are doubtful; see the notes after them.", "substrate": {"formula": "Cu2GeS3", "space_group": "Cc", "lattice_lengths_A": [6.401, 11.17, 6.419], "face": "(010)", "cells_in_the_ending": 1, "outer_planes_before_relaxing": "CuGeS₂, Cu₂S₂ at 1.9 Å", "on_the_relaxed_bare_face": "each element's outermost atom lies at a depth of 0.0 Å for S, 0.7 Å for Ge and 0.8 Å for Cu", "hse06_gap_eV": 1.23, "r2scan_rvv10_gap_without_spin_orbit_coupling_eV": 0.46, "spin_orbit_coupling_included": true, "bare_ionisation_energy_eV": 5.76, "bare_electron_affinity_eV": 4.53}, "film": {"formula": "Sc4C3", "space_group": "I-43d", "lattice_lengths_A": [7.194, 7.194, 7.194], "face": "(110)", "cells_in_the_ending": 1, "outer_planes_before_relaxing": "Sc, ScC at 0.6 Å, C at 1.3 Å, ScC at 2.0 Å (the cut goes through a plane of Sc₂, and leaves it partly filled, with Sc)", "on_the_relaxed_bare_face": "each element's outermost atom lies at a depth of 0.0 Å for Sc and 1.3 Å for C", "note": "The lattice lengths are the unstrained crystal's, and the bare levels the strained film's.", "hse06_gap_eV": 0.97, "r2scan_rvv10_gap_without_spin_orbit_coupling_eV": 0.53, "spin_orbit_coupling_included": false, "bare_ionisation_energy_eV": 3.36, "bare_electron_affinity_eV": 2.39}, "fit": "1 cell of Sc₄C₃(110) on 1 of Cu₂GeS₃(010), with [1-11] along [100], in 38.8 Å² and 111 atoms; the film is strained by +3.4% and +2.6% in the plane and −1.5% along its normal", "values": {"valence_offset_eV": 0.44, "conduction_offset_eV": 0.17, "work_of_separation_J_per_m2": 2.21, "shortest_distance_across_A": 1.95, "interface_dipole_eV": -1.97, "alignment": "staggered (type II), with the lower conduction edge in Cu₂GeS₃ and the higher valence edge in Sc₄C₃"}, "standard_errors": {}, "definitions": {"valence_offset_eV": "The film's valence edge less the substrate's.", "conduction_offset_eV": "The film's conduction edge less the substrate's.", "work_of_separation_J_per_m2": "The energy to part the interface into two relaxed slabs, with the film still strained.", "shortest_distance_across_A": "The shortest distance between an atom of the substrate and one of the film.", "interface_dipole_eV": "How far joining raises the film's levels against the substrate's, from where a common vacuum level puts them."}, "search": ["the learned potential PET-MAD, with D3's dispersion, relaxed 32 placings of 2 pairs of endings, and has a work of separation of 2.83 J/m² for this one, against its own bare slabs", "Cu₂GeS₃ ends, before relaxing and in one cell of its face, in CuGeS₂, Cu₂S₂ at 1.9 Å", "Sc₄C₃ ends, before relaxing and in one cell of its face, in Sc, ScC at 0.6 Å, C at 1.3 Å, ScC at 2.0 Å (the cut goes through a plane of Sc₂, and leaves it partly filled, with Sc)"], "other_endings": ["with Sc₄C₃ ending in Sc, Sc at 0.5 Å, C at 1.1 Å, C at 1.8 Å (the cut goes through a plane of Sc₂, and leaves it partly filled, with Sc), the search's own cells rank 0.23 J/m² behind in the same DFT, and that pair was taken no further"], "bonding": "shortest distance across 1.95 Å (C–Cu, the film's atom first); contacts within 1.17 times their covalent radii and 0.7 Å of both atoms' shortest: C–Cu 2.6 per nm² at 1.95 Å, Sc–S 10.3 per nm² at 2.42–2.84 Å, Sc–Ge 2.6 per nm² at 2.75 Å", "structure": {"cell_A": [[6.401, 0.0, 0.0], [2.096, 6.067, 0.0], [0.0, 0.0, 57.6]], "symbols": "S S Cu Ge S Cu Cu S Ge Cu S S S S Cu Ge S Cu Cu S Ge Cu S S S S Cu Ge S Cu Cu S Ge Cu S S S S Cu Ge S Cu Cu S Ge Cu S S Sc Sc C C C Sc Sc Sc Sc C C C Sc Sc Sc Sc C C C Sc Sc Sc Sc C C C Sc Sc Sc Sc C C C Sc Sc Sc Sc C C C Sc Sc Sc Sc C C C Sc Sc Sc Sc C C C Sc Sc Sc Sc C C C Sc Sc", "substrate_atoms": 48, "positions_from_the_learned_potential_A": [[4.35, 5.29, 6.65], [6.48, 2.34, 6.75], [0.43, 0.24, 7.44], [4.62, 3.26, 7.33], [3.25, 2.24, 8.7], [5.27, 6.01, 8.64], [1.08, 2.99, 8.72], [7.46, 5.29, 8.79], [2.18, 5.94, 10.57], [4.25, 3.04, 10.6], [4.3, 5.33, 10.6], [6.41, 2.22, 10.62], [7.45, 5.26, 12.47], [3.25, 2.28, 12.49], [5.3, 6.07, 12.5], [1.14, 2.92, 12.52], [6.42, 2.26, 14.31], [2.13, 6.07, 14.32], [4.28, 3.03, 14.36], [4.27, 5.3, 14.37], [5.39, 5.95, 16.16], [1.05, 3.03, 16.18], [7.5, 5.31, 16.19], [3.2, 2.22, 16.21], [4.25, 5.26, 18.05], [6.45, 2.28, 18.08], [2.1, 6.07, 18.08], [4.34, 2.92, 18.11], [3.22, 2.26, 19.9], [5.33, 6.07, 19.9], [1.08, 3.03, 19.95], [7.47, 5.3, 19.96], [2.19, 5.95, 21.74], [4.25, 3.03, 21.77], [4.3, 5.31, 21.78], [6.4, 2.22, 21.8], [7.49, 5.28, 23.69], [3.22, 2.23, 23.61], [5.36, 6.04, 23.62], [1.13, 2.93, 23.71], [6.43, 2.3, 25.56], [0.2, 0.02, 25.5], [4.22, 2.83, 25.55], [4.32, 5.1, 25.39], [5.15, 5.49, 27.4], [7.3, 3.11, 27.56], [7.61, 5.56, 27.51], [2.93, 1.95, 27.22], [5.08, 2.87, 50.95], [7.89, 4.97, 50.33], [4.79, 0.8, 50.52], [3.65, 4.24, 49.81], [6.75, 3.17, 49.32], [1.21, 1.03, 49.16], [4.61, 1.6, 48.54], [5.39, 4.8, 48.59], [2.41, 3.85, 47.99], [6.07, 0.01, 47.85], [2.65, 1.22, 47.43], [4.81, 3.84, 46.61], [6.6, 2.4, 46.53], [6.91, 5.68, 46.07], [3.67, 5.77, 46.08], [3.42, 2.39, 45.57], [1.64, 3.82, 45.52], [5.93, 1.11, 44.82], [2.7, 0.0, 44.12], [5.54, 3.92, 44.06], [2.32, 4.74, 43.58], [1.27, 1.7, 43.54], [4.5, 0.88, 43.06], [3.74, 3.03, 43.01], [6.97, 4.15, 42.31], [0.58, 0.78, 41.61], [4.47, 5.43, 41.56], [2.64, 2.68, 41.08], [5.84, 2.68, 41.03], [7.67, 5.43, 40.55], [3.79, 0.78, 40.5], [3.77, 4.15, 39.81], [6.95, 3.04, 39.11], [1.3, 0.88, 39.05], [4.47, 1.71, 38.57], [5.52, 4.74, 38.53], [2.35, 3.91, 38.05], [7.99, 6.07, 38.0], [2.73, 1.11, 37.29], [4.83, 3.82, 36.6], [6.62, 2.4, 36.54], [6.89, 5.72, 36.07], [3.68, 5.72, 36.02], [3.42, 2.39, 35.54], [1.64, 3.82, 35.49], [5.93, 1.11, 34.8], [2.7, 0.0, 34.09], [5.57, 3.82, 34.16], [2.25, 4.77, 33.46], [1.32, 1.66, 33.5], [4.48, 0.91, 33.12], [3.71, 3.04, 33.05], [6.79, 4.11, 32.27], [0.69, 0.42, 31.72], [4.78, 5.33, 31.87], [2.72, 3.02, 31.07], [5.86, 2.37, 31.23], [7.12, 5.0, 30.08], [3.86, 0.99, 30.44], [2.79, 5.32, 30.92], [6.87, 2.7, 29.43], [1.69, 0.83, 29.36], [4.96, 1.81, 28.52]], "relaxed_positions_A": [[4.35, 5.29, 6.65], [6.48, 2.34, 6.75], [0.43, 0.24, 7.44], [4.62, 3.26, 7.33], [3.25, 2.24, 8.7], [5.27, 6.01, 8.64], [1.08, 2.99, 8.72], [7.46, 5.29, 8.79], [2.18, 5.94, 10.57], [4.25, 3.04, 10.6], [4.3, 5.33, 10.6], [6.41, 2.22, 10.62], [7.45, 5.26, 12.47], [3.25, 2.28, 12.49], [5.3, 6.07, 12.5], [1.14, 2.92, 12.52], [6.42, 2.26, 14.31], [2.13, 6.07, 14.32], [4.28, 3.03, 14.36], [4.27, 5.3, 14.37], [5.39, 5.95, 16.16], [1.05, 3.03, 16.18], [7.5, 5.31, 16.19], [3.2, 2.22, 16.21], [4.25, 5.26, 18.05], [6.45, 2.28, 18.08], [2.1, 6.07, 18.08], [4.34, 2.92, 18.11], [3.22, 2.26, 19.9], [5.33, 6.07, 19.9], [1.08, 3.03, 19.95], [7.47, 5.3, 19.96], [2.19, 5.95, 21.74], [4.25, 3.03, 21.77], [4.3, 5.31, 21.78], [6.4, 2.22, 21.8], [7.48, 5.27, 23.67], [3.22, 2.23, 23.61], [5.35, 6.04, 23.64], [1.13, 2.92, 23.73], [6.42, 2.31, 25.57], [0.12, 0.02, 25.53], [4.23, 2.86, 25.55], [4.28, 5.14, 25.4], [5.09, 5.58, 27.4], [7.32, 3.09, 27.6], [7.51, 5.53, 27.49], [2.96, 2.03, 27.24], [5.11, 2.89, 51.01], [7.92, 4.98, 50.4], [4.82, 0.81, 50.58], [3.67, 4.25, 49.87], [6.78, 3.18, 49.38], [1.24, 1.04, 49.22], [4.64, 1.61, 48.6], [5.42, 4.81, 48.65], [2.44, 3.86, 48.05], [6.1, 0.03, 47.91], [2.67, 1.24, 47.49], [4.83, 3.86, 46.67], [6.63, 2.41, 46.59], [6.94, 5.69, 46.13], [3.7, 5.79, 46.14], [3.45, 2.41, 45.63], [1.66, 3.83, 45.58], [5.96, 1.13, 44.88], [2.73, 0.02, 44.18], [5.57, 3.93, 44.12], [2.35, 4.75, 43.64], [1.3, 1.72, 43.61], [4.53, 0.89, 43.12], [3.77, 3.05, 43.07], [7.0, 4.16, 42.37], [0.61, 0.8, 41.67], [4.5, 5.44, 41.62], [2.67, 2.7, 41.14], [5.87, 2.7, 41.1], [7.7, 5.44, 40.61], [3.82, 0.8, 40.57], [3.8, 4.16, 39.87], [6.98, 3.05, 39.17], [1.32, 0.9, 39.11], [4.5, 1.72, 38.63], [5.55, 4.75, 38.59], [2.38, 3.93, 38.11], [8.02, 6.08, 38.06], [2.76, 1.13, 37.35], [4.86, 3.83, 36.66], [6.65, 2.41, 36.61], [6.91, 5.73, 36.13], [3.71, 5.73, 36.08], [3.45, 2.41, 35.6], [1.66, 3.83, 35.55], [5.96, 1.13, 34.86], [2.73, 0.02, 34.15], [5.58, 3.84, 34.19], [2.25, 4.75, 33.47], [1.33, 1.62, 33.53], [4.5, 0.9, 33.16], [3.72, 3.03, 33.11], [6.79, 4.11, 32.31], [0.7, 0.41, 31.76], [4.75, 5.35, 31.93], [2.75, 3.01, 31.08], [5.89, 2.33, 31.25], [7.16, 5.04, 30.16], [3.9, 1.04, 30.48], [2.85, 5.3, 30.86], [6.84, 2.69, 29.44], [1.7, 0.8, 29.46], [5.0, 1.8, 28.52]], "largest_force_eV_per_A": 0.073}, "notes_on_the_results": {"warnings": ["Sc₄C₃'s bare levels, and so the dipole, are those of its partly filled plane, and may be far from a real surface's. So may the line-up, where the crystals hardly bond.", "The joined cell has rearranged, moving an atom of C in Sc₄C₃ by 1.8 Å, and another search could end elsewhere.", "Alone, the slab of Sc₄C₃ has rearranged, moving an atom of C by 2.8 Å. Its bare levels are that slab's, and the work is measured against it.", "The joined cell is the search's own, and wasn't started again from the lower bare film, so it may not be the lowest. A lower one would have a higher work, and could have another line-up and dipole.", "The comparison with measurements had each search's own bare slabs and joined cell, so it doesn't test a work that is found this way."]}, "run_times": ["structure search with the learned potential PET-MAD and D3 (111 atoms): 302 s on 16 vCPUs (AMD EPYC).", "r²SCAN+rVV10 potentials and edges of a bulk crystal in our DFT code, 2 runs (12 to 14 atoms): 11 to 20 s each on 16 vCPUs (AMD EPYC, Intel Xeon).", "HSE06 band edges of a bulk crystal in our DFT code, 2 runs (12 to 14 atoms): 14 to 51 s each on 16 vCPUs (AMD EPYC).", "r²SCAN+rVV10 relaxation of a slab in our DFT code, 4 runs (48 to 111 atoms): 103 to 1,348 s each on 16 vCPUs (Intel Xeon).", "r²SCAN+rVV10 single point of a slab in our DFT code, 4 runs (48 to 111 atoms): 37 to 177 s each on 16 vCPUs (Intel Xeon).", "r²SCAN+rVV10 relaxation of a slab in our DFT code (63 atoms): 298 s on 16 vCPUs (Intel Xeon).", "r²SCAN+rVV10 single point of a slab in our DFT code (63 atoms): 500 s on 16 vCPUs (Intel Xeon).", "r²SCAN+rVV10 relaxation of the film that starts from the table's slab in our DFT code (63 atoms): 105 s on 16 vCPUs (Intel Xeon).", "r²SCAN+rVV10 single point of the film that starts from the table's slab in our DFT code (63 atoms): 147 s on 16 vCPUs (Intel Xeon).", "HSE06 band edges of Cu₂GeS₃, at listed points and over the zone, in our DFT code (12 atoms): 30 s on 16 vCPUs (AMD EPYC).", "HSE06 band edges of Sc₄C₃, at listed points and over the zone, in our DFT code (14 atoms): 19 s on 16 vCPUs (Intel Xeon)."]}